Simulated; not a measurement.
{"formula": "Au3O4", "space_group": "P2_1/c", "property": "a calculation that gave no result", "of": {"calculation": "the phonons' Boltzmann equation", "settings": {"functional": "r2SCAN", "temperature": 300, "grain": 100}}, "method": {"name": "the phonons' Boltzmann equation, for the crystal as relaxed in r²SCAN", "program": "dft"}, "notes": ["The remaining notes are on the crystal's structure and ground state.", "Without a U, r²SCAN can turn an insulating oxide or halide with moments into a metal.", "r²SCAN can give a metal moments that are too large, or that the real one lacks, and can choose the wrong order."], "caution": "The crystal's structure or ground state is in some doubt; see the notes after the results.", "structure": {"cell": {"a": 3.938, "b": 9.097, "c": 5.691, "beta": 106.13}, "sites": [["Au", "2a", 0, 0, 0], ["Au", "4e", 0.283, 0.1374, 0.5524], ["O", "4e", 0.0629, 0.19, 0.8318], ["O", "4e", 0.4485, 0.0456, 0.2704]], "relaxed_in": "r²SCAN", "starting_structure": "a guess, made by putting other elements into another crystal's structure, and relaxing or resizing it with learned potentials"}, "ground_state": {"method": "r²SCAN", "program": "dft", "energy_above_hull_meV_per_atom": 50, "magnetic_order": "ferromagnetic", "kind_of_order_is_decided_in_this_method": false}, "notes_on_the_results": {"notes": ["The conductivity isn't settled, since in 2 of the first 2 pairs of displaced supercells the electrons settled with other magnetic moments than the crystal's at rest. The supercells have other k-points and another smearing than the ground state, which can change a metal's moments too.", "The remaining notes are on the crystal's structure and ground state.", "The magnetic order is undecided, since the lowest states are too close to rank with confidence."]}, "run_times": {"this_calculation": ["Drawing of randomly displaced supercells: 2 s on 4 vCPUs (Intel Xeon).", "r²SCAN single point, 4 runs (spin-polarised): from 3.2 min to 10 min (both of those: 70 atoms, 30 k-points) on 16 vCPUs (Intel Xeon), summing to 23 min.", "Together these used 6.3 vCPU-hours."]}}